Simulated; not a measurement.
{"series": "Wet etching by water, helped by HF, with 3 further water molecules: Si–OSiH₃, with OH or OSiH₃ on the centre", "what_changes": "the number of OSiH₃ groups on the centre", "about": "These values are gathered from the members' own records, and the series may have further members that aren't given here. A pair of members is compared in the methods that have both. The methods disagree on it if two put it in opposite orders, each by more than any stated margin, and it's otherwise too close to tell if one is within that margin. Signs are counted likewise. A percentage is null where the mean size is within the margin. Agreement between methods doesn't show that they're right.", "quantities": [{"quantity": "the free-energy barrier at 25 °C, in kJ/mol, as the largest rise from the separate reactants, their complex or an intermediate", "methods_and_checks": ["Each cluster is a free molecule, whose name gives the bond that breaks after a dash, or as atoms 1 and 2 of its SMILES, and one step's rate isn't a film's etch rate. The functionals' values are def2-TZVPD single points by PySCF 2.15.1, in SMD water unless another continuum is named, on B3LYP-D4's structures, which a learned potential proposed, and with B3LYP-D4's vibrations. Any CCSD(T) is Psi4 1.11's DLPNO, with MP2's correction to the basis limit and ωB97M-V's solvation. The separate reactants are the cluster alone, and the etchant with its waters, each at 1 mol/L but for water, which is pure. Every method's barrier is along the path whose top is the lowest found by ωB97M-V, though it may start from a minimum beside that path, and every method's highest free energy is on that same path, which needn't be the lowest by the other methods. These calculations missed their check against measurements. ωB97M-V's barriers are 13 kJ/mol (17%) off on average for molecules in water, and order 49 of 53 clearly different pairs rightly, but its differences are about as far off as the measured ones are large. Against films' etch rates it's 27 kJ/mol (30%) off for Si, Ge and their compounds, and 44 (54%) too low for metals' oxides. It orders only 24 of 35 clear pairs of films rightly, and wrongly makes nitride faster than silica in dilute HF, and Ge slower than Si in H₂O₂.", "Water's own path also runs in such a bath, so a barrier above water's doesn't mean that this etchant slows the step."], "members": [{"member": "Si(OH)₃–OSiH₃", "note": "Associative.", "ωB97M-V": 86.9, "PBE0-D3(BJ)": 84.0, "r²SCAN-D4": 76.5, "LC-ωPBE-D3(BJ)": 87.8, "ωB97M-V in C-PCM": 96.5}, {"member": "Si(OSiH₃)(OH)₂–OSiH₃", "note": "Associative.", "ωB97M-V": 89.9, "PBE0-D3(BJ)": 88.7, "r²SCAN-D4": 83.1, "LC-ωPBE-D3(BJ)": 89.0, "ωB97M-V in C-PCM": 98.1}, {"member": "Si(OSiH₃)₂(OH)–OSiH₃", "note": "Associative.", "ωB97M-V": 87.3, "PBE0-D3(BJ)": 85.3, "r²SCAN-D4": 75.7, "LC-ωPBE-D3(BJ)": 83.2, "ωB97M-V in C-PCM": 96.0}], "agreement": {"margin": 4.0, "all methods": {"on_each_member's_sign": {"agree": 3, "disagree": 0}, "on_each_pair's_order": {"agree": 0, "disagree": 0, "too_close_to_tell": 3}}, "PBE0-D3(BJ) against ωB97M-V": {"on_each_member's_sign": {"agree": 3, "disagree": 0}, "on_each_pair's_order": {"agree": 0, "disagree": 0, "too_close_to_tell": 3}, "mean_difference": -2.03, "mean_absolute_difference_as_percent_of_the_mean_size": 2.3, "mean_absolute_difference_in_changes_between_members_as_percent_of_their_mean_size": null}, "r²SCAN-D4 against ωB97M-V": {"on_each_member's_sign": {"agree": 3, "disagree": 0}, "on_each_pair's_order": {"agree": 0, "disagree": 0, "too_close_to_tell": 3}, "mean_difference": -9.6, "mean_absolute_difference_as_percent_of_the_mean_size": 10.9, "mean_absolute_difference_in_changes_between_members_as_percent_of_their_mean_size": null}, "LC-ωPBE-D3(BJ) against ωB97M-V": {"on_each_member's_sign": {"agree": 3, "disagree": 0}, "on_each_pair's_order": {"agree": 0, "disagree": 0, "too_close_to_tell": 3}, "mean_difference": -1.37, "mean_absolute_difference_as_percent_of_the_mean_size": 2.2, "mean_absolute_difference_in_changes_between_members_as_percent_of_their_mean_size": null}, "ωB97M-V in C-PCM against ωB97M-V": {"on_each_member's_sign": {"agree": 3, "disagree": 0}, "on_each_pair's_order": {"agree": 0, "disagree": 0, "too_close_to_tell": 3}, "mean_difference": 8.83, "mean_absolute_difference_as_percent_of_the_mean_size": 10.0, "mean_absolute_difference_in_changes_between_members_as_percent_of_their_mean_size": null}}}, {"quantity": "the path's highest free energy above the separate reactants at 25 °C, in kJ/mol", "methods_and_checks": ["Each cluster is a free molecule, whose name gives the bond that breaks after a dash, or as atoms 1 and 2 of its SMILES, and one step's rate isn't a film's etch rate. The functionals' values are def2-TZVPD single points by PySCF 2.15.1, in SMD water unless another continuum is named, on B3LYP-D4's structures, which a learned potential proposed, and with B3LYP-D4's vibrations. Any CCSD(T) is Psi4 1.11's DLPNO, with MP2's correction to the basis limit and ωB97M-V's solvation. The separate reactants are the cluster alone, and the etchant with its waters, each at 1 mol/L but for water, which is pure. Every method's barrier is along the path whose top is the lowest found by ωB97M-V, though it may start from a minimum beside that path, and every method's highest free energy is on that same path, which needn't be the lowest by the other methods. These calculations missed their check against measurements. ωB97M-V's barriers are 13 kJ/mol (17%) off on average for molecules in water, and order 49 of 53 clearly different pairs rightly, but its differences are about as far off as the measured ones are large. Against films' etch rates it's 27 kJ/mol (30%) off for Si, Ge and their compounds, and 44 (54%) too low for metals' oxides. It orders only 24 of 35 clear pairs of films rightly, and wrongly makes nitride faster than silica in dilute HF, and Ge slower than Si in H₂O₂.", "Water's own path also runs in such a bath, so a barrier above water's doesn't mean that this etchant slows the step."], "members": [{"member": "Si(OH)₃–OSiH₃", "ωB97M-V": 86.9, "PBE0-D3(BJ)": 84.0, "r²SCAN-D4": 76.5, "LC-ωPBE-D3(BJ)": 87.8, "ωB97M-V in C-PCM": 96.5}, {"member": "Si(OSiH₃)(OH)₂–OSiH₃", "ωB97M-V": 89.9, "PBE0-D3(BJ)": 88.7, "r²SCAN-D4": 83.1, "LC-ωPBE-D3(BJ)": 89.0, "ωB97M-V in C-PCM": 98.1}, {"member": "Si(OSiH₃)₂(OH)–OSiH₃", "ωB97M-V": 87.3, "PBE0-D3(BJ)": 85.3, "r²SCAN-D4": 75.7, "LC-ωPBE-D3(BJ)": 83.2, "ωB97M-V in C-PCM": 96.0}], "agreement": {"margin": 4.0, "all methods": {"on_each_member's_sign": {"agree": 3, "disagree": 0}, "on_each_pair's_order": {"agree": 0, "disagree": 0, "too_close_to_tell": 3}}, "PBE0-D3(BJ) against ωB97M-V": {"on_each_member's_sign": {"agree": 3, "disagree": 0}, "on_each_pair's_order": {"agree": 0, "disagree": 0, "too_close_to_tell": 3}, "mean_difference": -2.03, "mean_absolute_difference_as_percent_of_the_mean_size": 2.3, "mean_absolute_difference_in_changes_between_members_as_percent_of_their_mean_size": null}, "r²SCAN-D4 against ωB97M-V": {"on_each_member's_sign": {"agree": 3, "disagree": 0}, "on_each_pair's_order": {"agree": 0, "disagree": 0, "too_close_to_tell": 3}, "mean_difference": -9.6, "mean_absolute_difference_as_percent_of_the_mean_size": 10.9, "mean_absolute_difference_in_changes_between_members_as_percent_of_their_mean_size": null}, "LC-ωPBE-D3(BJ) against ωB97M-V": {"on_each_member's_sign": {"agree": 3, "disagree": 0}, "on_each_pair's_order": {"agree": 0, "disagree": 0, "too_close_to_tell": 3}, "mean_difference": -1.37, "mean_absolute_difference_as_percent_of_the_mean_size": 2.2, "mean_absolute_difference_in_changes_between_members_as_percent_of_their_mean_size": null}, "ωB97M-V in C-PCM against ωB97M-V": {"on_each_member's_sign": {"agree": 3, "disagree": 0}, "on_each_pair's_order": {"agree": 0, "disagree": 0, "too_close_to_tell": 3}, "mean_difference": 8.83, "mean_absolute_difference_as_percent_of_the_mean_size": 10.0, "mean_absolute_difference_in_changes_between_members_as_percent_of_their_mean_size": null}}}]}